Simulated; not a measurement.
{"material": "R-3c Ti₂O₃(11-20) on Pna2₁ BeSiN₂(100)", "family": "metals on semiconductors and insulators", "design": {"substrate": "BeSiN2", "film": "Ti2O3", "fit": 1}, "method": "One abrupt interface between two stoichiometric slabs in vacuum, at 0 K, with the film strained to the substrate. Indices are on the axes of each space group's standard setting. Each crystal was relaxed beforehand in r²SCAN+rVV10 in VASP. The learned potential PET-MAD ranked its faces and endings, and with D3 chose the arrangement, and but for magnetic metals and some other magnets set the film's thinning and inner displacements and each slab's far face, which DFT holds as they are. r²SCAN+rVV10 in our DFT code (PAW, 480 eV, dipole correction) relaxed up to 6 Å on each side of the interface, and the same atoms of each slab alone, for up to three pairs of endings. The values are those of the pair with the highest work of separation less the cost of its two cuts, which is the potential's less what the bare slabs gain in DFT. Band edges are those of the unstrained bulk crystals in HSE06, plus any spin–orbit shift from r²SCAN in VASP, lined up by the atoms' potentials in each slab's middle, and followed to the interface along any field there.", "check_against_measurements": {"summary": "The barriers were compared with published measurements on 249 pairs, whatever face was measured and with a pair's two barriers related by its measured gap, and were 0.45 eV off for electrons and 0.53 for holes (root mean square), with the largest misses on wide gaps. Their differences between two substrates under one metal beat predicting none, though for electrons only narrowly without the gaps of over 5 eV, but those between two metals on one substrate didn't: they were 0.44 eV off against 0.38, though 70% of those measured at 0.2 eV or more had the right sign. The works were compared with those of 62 pairs, mostly from liquid drops on ceramics or glass and then raised by 28% (the median by which the solid metals' calculated surface energies exceed their liquids' measured surface tensions), and were 0.76 J/m² too high on average, most of all on nitrides, SiC and diamond, and their differences were worse than predicting none (1.04 against 0.54 J/m²). The dipole is unchecked. Where two metals' barriers were calculated to differ by 0.65 eV or more, the measured difference was typically a third of that, so a ranking of metals is the calculation's, and may not hold in real contacts. The 25 electron barriers that were calculated at 0.6 eV or less, with 1.5 eV or more for holes, were 0.5 eV too low on average. About a fifth of the library was added after this comparison: most of its magnets, ordered alloys and semimetals, every crystal of over 24 atoms, and those with Pr, Nd or a noble gas. Eleven electron barriers with those metals, seven of them Cr's, were then 0.77 eV off, or 0.43 without Cr on BN, which was 2.2 eV too low. Three more were stopped unfinished.", "properties": {"electron barrier": {"bar": "missed, with an error in a change of substrate of 0.63 eV, against a bar of 0.40 and 1.31 for predicting no change", "least_change_taken_as_resolved": "0.65 eV"}, "hole barrier": {"bar": "missed, with an error in a change of substrate of 0.80 eV, against a bar of 0.40 and 1.71 for predicting no change", "least_change_taken_as_resolved": "0.8 eV"}}, "failed": {"a barrier's change between two metals on one substrate": "an error of 0.44 eV, against a bar of 0.40 and 0.38 for predicting no change", "work of separation": "an error in a change of 1.04 J/m², against a bar of 0.45 and 0.54 for predicting no change"}}, "known_limit": "Against measurements of liquid metals on crystals with a gap, this method's works of separation did worse than predicting no change. They are those of ideal, clean faces, and can be many times the measured ones, above all on diamond, SiC and nitrides.", "warnings": ["Nothing tests how far the two crystals would react in time, or whether this interface could be grown. Other faces, endings or oxygen contents can give very different values."], "caution": "Some of these results are doubtful; see the notes after them.", "substrate": {"formula": "BeSiN2", "space_group": "Pna2_1", "lattice_lengths_A": [4.969, 5.739, 4.672], "face": "(100)", "cells_in_the_ending": 1, "outer_planes_before_relaxing": "BeSiN₂, BeSiN₂ at 0.8 Å, BeSiN₂ at 2.5 Å", "on_the_relaxed_bare_face": "each element's outermost atom lies at a depth of 0.0 Å for N, 0.2 Å for Be and 0.2 Å for Si", "hse06_gap_eV": 6.5, "r2scan_rvv10_gap_without_spin_orbit_coupling_eV": 5.76, "spin_orbit_coupling_included": false, "bare_ionisation_energy_eV": 7.56, "bare_electron_affinity_eV": 1.06}, "film": {"formula": "Ti2O3", "space_group": "R-3c", "lattice_lengths_A": [5.09, 5.09, 13.769], "face": "(11-20)", "cells_in_the_ending": 1, "outer_planes_before_relaxing": "O₃, Ti₄ at 0.9 Å, O₃ at 1.8 Å, O₃ at 2.6 Å", "on_the_relaxed_bare_face": "each element's outermost atom lies at a depth of 0.0 Å for O and 0.8 Å for Ti", "note": "The lattice lengths are the unstrained crystal's, and the bare levels the strained film's.", "bare_work_function_eV": 3.88}, "fit": "2 cells of Ti₂O₃(11-20) on 3 of BeSiN₂(100), with [2-201] along [01-1], in 80.4 Å² and 268 atoms; the film is strained by +1.8% and −2.4% in the plane and +0.2% along its normal", "values": {"electron_barrier_eV": 3.13, "hole_barrier_eV": 3.37, "work_of_separation_J_per_m2": 2.67, "shortest_distance_across_A": 1.63, "interface_dipole_eV": -0.3}, "standard_errors": {}, "definitions": {"electron_barrier_eV": "The substrate's conduction edge less the Fermi level.", "hole_barrier_eV": "The Fermi level less the substrate's valence edge.", "work_of_separation_J_per_m2": "The energy to part the interface into two relaxed slabs, with the film still strained.", "shortest_distance_across_A": "The shortest distance between an atom of the substrate and one of the film.", "interface_dipole_eV": "How far joining raises the film's levels against the substrate's, from where a common vacuum level puts them."}, "search": ["the learned potential PET-MAD, with D3's dispersion, relaxed 32 placings, and has a work of separation of 3.07 J/m² for this one", "BeSiN₂ ends, before relaxing and in one cell of its face, in BeSiN₂, BeSiN₂ at 0.8 Å, BeSiN₂ at 2.5 Å", "Ti₂O₃ ends, before relaxing and in one cell of its face, in O₃, Ti₄ at 0.9 Å, O₃ at 1.8 Å, O₃ at 2.6 Å"], "other_endings": [], "bonding": "shortest distance across 1.63 Å (O–Be, the film's atom first); contacts within 1.17 times their covalent radii and 0.7 Å of both atoms' shortest: O–Be 3.7 per nm² at 1.63–1.68 Å, O–Si 3.7 per nm² at 1.65–1.68 Å, Ti–N 8.7 per nm² at 2.18–2.70 Å, Ti–Be 2.5 per nm² at 2.62–2.65 Å, Ti–Si 1.2 per nm² at 2.85 Å", "structure": {"cell_A": [[4.672, 5.739, 0.0], [-9.344, 5.739, 0.0], [0.0, 0.0, 43.2]], "symbols": "N Si Be N N Be Si N Si N Be N N Be Si N Si N Be N N Be Si N N Si Be N N Be Si N Si N Be N N Be Si N Si N Be N N Be Si N Si N Be N N Be Si N N Si Be N N Be Si N Si N Be N N Be Si N Si N Be N N Be Si N N Si Be N N Be Si N Si N Be N N Be Si N Si N Be N N Be Si N Si N Be N N Be Si N N Si Be N N Be Si N Si N Be N N Be Si N Si N Be N N Be Si N N Si Be N N Be Si N Si N Be N N Be Si N Si N Be N N Be Si N Si N Be N N Be Si N O O O Ti Ti Ti Ti O O O O O O Ti Ti Ti Ti O O O O O O Ti Ti Ti Ti O O O O O O Ti Ti Ti Ti O O O O O O Ti Ti Ti Ti O O O O O O Ti Ti Ti Ti O O O O O O Ti Ti Ti Ti O O O O O O Ti Ti Ti Ti O O O O O O Ti Ti Ti Ti O O O O O O Ti Ti Ti Ti O O O", "substrate_atoms": 168, "positions_from_the_learned_potential_A": [[-4.04, 10.8, 7.1], [-2.45, 7.91, 7.34], [-7.17, 5.04, 7.33], [-4.07, 7.92, 7.13], [-1.71, 9.35, 7.77], [-4.65, 6.42, 7.75], [-4.62, 9.42, 7.81], [-1.75, 6.47, 7.9], [-2.34, 6.45, 9.58], [-4.11, 9.34, 9.53], [-2.37, 9.34, 9.64], [-4.07, 6.45, 9.62], [-6.41, 5.03, 10.35], [-4.66, 7.9, 10.36], [-4.65, 10.76, 10.38], [-1.77, 7.88, 10.38], [-2.33, 7.89, 12.03], [-4.11, 10.74, 12.03], [-7.01, 5.02, 12.04], [-4.08, 7.91, 12.05], [-1.75, 9.31, 12.84], [-4.67, 6.46, 12.86], [-4.67, 9.33, 12.87], [-1.77, 6.47, 12.87], [-4.11, 9.34, 14.51], [-2.33, 6.46, 14.51], [-2.33, 9.33, 14.52], [-4.08, 6.44, 14.54], [-6.42, 5.04, 15.33], [-4.67, 7.89, 15.34], [-4.67, 10.76, 15.35], [-1.77, 7.87, 15.35], [-2.33, 7.89, 17.0], [-4.11, 10.74, 16.99], [-7.01, 5.02, 17.01], [-4.08, 7.91, 17.02], [-1.75, 9.31, 17.81], [-4.67, 6.46, 17.83], [-4.67, 9.33, 17.84], [-1.77, 6.47, 17.84], [-2.33, 6.45, 19.46], [-4.11, 9.35, 19.47], [-2.33, 9.33, 19.46], [-4.08, 6.45, 19.5], [-6.4, 5.03, 20.26], [-4.69, 7.89, 20.27], [-4.67, 10.77, 20.28], [-1.76, 7.88, 20.3], [-2.33, 7.86, 21.91], [-4.1, 10.75, 21.93], [-6.99, 5.04, 21.86], [-4.09, 7.91, 21.92], [-1.77, 9.28, 22.81], [-4.72, 6.47, 22.7], [-4.69, 9.33, 22.68], [-1.78, 6.57, 22.92], [0.63, 5.06, 7.1], [-7.12, 7.91, 7.34], [2.17, 5.04, 7.33], [0.6, 2.18, 7.13], [-6.38, 9.35, 7.77], [0.02, 0.68, 7.75], [0.05, 3.68, 7.81], [-6.42, 6.47, 7.9], [-7.01, 6.45, 9.58], [0.56, 3.6, 9.53], [2.3, 3.6, 9.64], [-8.74, 6.45, 9.62], [2.94, 5.03, 10.35], [0.01, 2.16, 10.36], [0.02, 5.02, 10.38], [-6.44, 7.88, 10.38], [-7.01, 7.89, 12.03], [0.56, 5.0, 12.03], [2.34, 5.02, 12.04], [0.59, 2.17, 12.05], [-6.42, 9.31, 12.84], [0.0, 0.72, 12.86], [0.0, 3.59, 12.87], [-6.44, 6.47, 12.87], [0.56, 3.6, 14.51], [-7.01, 6.46, 14.51], [2.34, 3.59, 14.52], [-8.75, 6.44, 14.54], [2.93, 5.04, 15.33], [0.0, 2.15, 15.34], [0.0, 5.02, 15.35], [-6.44, 7.87, 15.35], [-7.01, 7.89, 17.0], [0.56, 5.0, 16.99], [2.34, 5.02, 17.01], [0.59, 2.17, 17.02], [-6.42, 9.31, 17.81], [0.0, 0.72, 17.83], [0.0, 3.59, 17.84], [-6.44, 6.47, 17.84], [-7.0, 6.47, 19.47], [0.56, 3.61, 19.48], [2.33, 3.57, 19.49], [-8.75, 6.45, 19.5], [2.93, 5.03, 20.28], [-0.0, 2.15, 20.29], [-0.02, 5.03, 20.29], [-6.45, 7.87, 20.37], [-7.01, 7.82, 22.05], [0.56, 5.02, 21.93], [2.33, 5.04, 21.88], [0.59, 2.16, 21.99], [-6.4, 9.31, 22.85], [-0.05, 0.71, 22.75], [-0.02, 3.6, 22.7], [-6.45, 6.38, 22.84], [-4.04, 5.06, 7.1], [-2.45, 2.17, 7.34], [-2.5, 5.04, 7.33], [0.6, 7.92, 7.13], [-1.71, 3.61, 7.77], [0.02, 6.42, 7.75], [-4.62, 3.68, 7.81], [2.93, 6.47, 7.9], [2.33, 6.45, 9.58], [-4.11, 3.6, 9.53], [-2.37, 3.6, 9.64], [0.61, 6.45, 9.62], [-1.73, 5.03, 10.35], [0.01, 7.9, 10.36], [-4.65, 5.02, 10.38], [-1.77, 2.14, 10.38], [-2.33, 2.15, 12.03], [-4.11, 5.0, 12.03], [-2.33, 5.02, 12.04], [0.59, 7.91, 12.05], [-1.75, 3.57, 12.84], [0.0, 6.46, 12.86], [-4.67, 3.59, 12.87], [2.9, 6.47, 12.87], [-4.11, 3.6, 14.51], [2.34, 6.46, 14.51], [-2.33, 3.59, 14.52], [0.59, 6.44, 14.54], [-1.75, 5.04, 15.33], [0.0, 7.89, 15.34], [-4.67, 5.02, 15.35], [-1.77, 2.13, 15.35], [-2.33, 2.15, 17.0], [-4.11, 5.0, 16.99], [-2.33, 5.02, 17.01], [0.59, 7.91, 17.02], [-1.75, 3.57, 17.81], [0.0, 6.46, 17.83], [-4.67, 3.59, 17.84], [2.9, 6.47, 17.84], [2.34, 6.46, 19.46], [-4.1, 3.6, 19.48], [-2.33, 3.58, 19.5], [0.59, 6.44, 19.5], [-1.75, 5.05, 20.32], [0.01, 7.89, 20.28], [-4.65, 5.03, 20.29], [-1.77, 2.11, 20.34], [-2.32, 2.1, 22.0], [-4.11, 5.02, 21.95], [-2.35, 5.05, 22.1], [0.59, 7.9, 21.99], [-1.72, 3.53, 22.77], [-0.07, 6.49, 22.74], [-4.69, 3.59, 22.72], [2.88, 6.4, 22.86], [2.87, 3.64, 36.1], [-1.78, 3.54, 35.88], [2.84, 6.59, 35.88], [2.02, 5.01, 35.23], [-3.04, 2.22, 35.02], [-0.96, 5.12, 35.23], [-0.58, 2.18, 35.01], [0.51, 3.74, 34.45], [0.54, 6.4, 34.45], [0.53, 0.76, 34.22], [-1.81, 2.2, 33.51], [2.84, 4.99, 33.46], [-1.79, 5.14, 33.46], [-2.87, 3.67, 32.58], [1.54, 3.63, 32.66], [-0.74, 0.73, 32.58], [-0.48, 6.5, 32.66], [0.56, 7.96, 31.81], [0.49, 2.17, 31.81], [0.53, 5.07, 31.67], [2.86, 3.63, 31.07], [-1.82, 3.56, 30.9], [2.87, 6.58, 30.9], [1.85, 5.07, 30.08], [-3.13, 2.2, 30.09], [-0.79, 5.07, 30.08], [-0.49, 2.2, 30.09], [0.54, 3.72, 29.29], [0.53, 6.43, 29.31], [0.57, 0.78, 29.15], [-1.79, 2.2, 28.51], [2.89, 5.02, 28.4], [-1.83, 5.17, 28.39], [-2.79, 3.6, 27.58], [1.59, 3.73, 27.57], [-0.74, 0.78, 27.52], [-0.52, 6.51, 27.54], [0.57, 8.02, 26.76], [0.6, 2.16, 26.82], [0.49, 5.02, 26.73], [2.84, 3.82, 25.87], [-1.77, 3.58, 25.8], [2.83, 6.47, 25.8], [2.19, 5.15, 24.43], [-3.07, 2.16, 25.11], [-0.71, 5.16, 25.29], [-0.4, 2.06, 25.2], [0.52, 3.75, 24.28], [0.55, 6.35, 24.31], [-4.15, 3.67, 24.27], [-1.81, 6.5, 36.1], [-6.45, 6.41, 35.88], [-1.84, 9.46, 35.88], [-2.66, 7.88, 35.23], [-7.71, 5.08, 35.02], [-5.63, 7.99, 35.23], [-5.25, 5.05, 35.01], [-4.16, 6.61, 34.45], [-4.13, 9.27, 34.45], [-4.15, 3.63, 34.22], [-6.48, 5.07, 33.51], [-1.83, 7.86, 33.46], [-6.46, 8.01, 33.46], [-7.55, 6.54, 32.58], [-3.13, 6.5, 32.66], [-5.42, 3.59, 32.58], [-5.15, 9.37, 32.66], [-4.12, 10.83, 31.81], [-4.18, 5.04, 31.81], [-4.15, 7.94, 31.67], [-1.81, 6.5, 31.07], [-6.49, 6.43, 30.9], [-1.8, 9.45, 30.9], [-2.83, 7.94, 30.08], [-7.8, 5.07, 30.09], [-5.47, 7.94, 30.08], [-5.16, 5.07, 30.09], [-4.14, 6.59, 29.31], [-4.15, 9.29, 29.31], [-4.15, 3.62, 29.14], [-6.46, 5.06, 28.51], [-1.8, 7.92, 28.4], [-6.47, 8.02, 28.34], [-7.48, 6.44, 27.52], [-3.1, 6.61, 27.6], [-5.5, 3.63, 27.48], [-5.15, 9.43, 27.47], [-4.07, 10.88, 26.86], [-4.13, 5.01, 26.94], [-4.11, 7.94, 26.65], [-1.82, 6.65, 25.92], [-6.41, 6.46, 25.76], [-1.73, 9.51, 25.66], [-2.49, 7.89, 24.56], [-7.33, 5.2, 24.39], [-5.39, 8.07, 25.25], [-4.9, 5.18, 25.23], [-4.14, 6.68, 24.29], [-4.06, 9.32, 24.24], [0.52, 0.73, 24.3]], "relaxed_positions_A": [[-4.04, 10.8, 7.1], [-2.45, 7.91, 7.34], [-7.17, 5.04, 7.33], [-4.07, 7.92, 7.13], [-1.71, 9.35, 7.77], [-4.65, 6.42, 7.75], [-4.62, 9.42, 7.81], [-1.75, 6.47, 7.9], [-2.34, 6.45, 9.58], [-4.11, 9.34, 9.53], [-2.37, 9.34, 9.64], [-4.07, 6.45, 9.62], [-6.41, 5.03, 10.35], [-4.66, 7.9, 10.36], [-4.65, 10.76, 10.38], [-1.77, 7.88, 10.38], [-2.33, 7.89, 12.03], [-4.11, 10.74, 12.03], [-7.01, 5.02, 12.04], [-4.08, 7.91, 12.05], [-1.75, 9.31, 12.84], [-4.67, 6.46, 12.86], [-4.67, 9.33, 12.87], [-1.77, 6.47, 12.87], [-4.11, 9.34, 14.51], [-2.33, 6.46, 14.51], [-2.33, 9.33, 14.52], [-4.08, 6.44, 14.54], [-6.42, 5.04, 15.33], [-4.67, 7.89, 15.34], [-4.67, 10.76, 15.35], [-1.77, 7.87, 15.35], [-2.33, 7.89, 17.0], [-4.11, 10.74, 16.99], [-7.01, 5.02, 17.01], [-4.08, 7.91, 17.02], [-1.75, 9.31, 17.81], [-4.67, 6.46, 17.83], [-4.67, 9.33, 17.84], [-1.77, 6.47, 17.84], [-2.33, 6.45, 19.48], [-4.11, 9.34, 19.48], [-2.33, 9.32, 19.49], [-4.08, 6.45, 19.49], [-6.41, 5.03, 20.27], [-4.69, 7.89, 20.3], [-4.67, 10.77, 20.29], [-1.77, 7.87, 20.34], [-2.33, 7.83, 22.0], [-4.1, 10.76, 21.94], [-6.98, 5.02, 21.91], [-4.09, 7.91, 21.94], [-1.77, 9.3, 22.8], [-4.72, 6.48, 22.73], [-4.69, 9.34, 22.69], [-1.77, 6.5, 22.93], [0.63, 5.06, 7.1], [-7.12, 7.91, 7.34], [2.17, 5.04, 7.33], [0.6, 2.18, 7.13], [-6.38, 9.35, 7.77], [0.02, 0.68, 7.75], [0.05, 3.68, 7.81], [-6.42, 6.47, 7.9], [-7.01, 6.45, 9.58], [0.56, 3.6, 9.53], [2.3, 3.6, 9.64], [-8.74, 6.45, 9.62], [2.94, 5.03, 10.35], [0.01, 2.16, 10.36], [0.02, 5.02, 10.38], [-6.44, 7.88, 10.38], [-7.01, 7.89, 12.03], [0.56, 5.0, 12.03], [2.34, 5.02, 12.04], [0.59, 2.17, 12.05], [-6.42, 9.31, 12.84], [0.0, 0.72, 12.86], [0.0, 3.59, 12.87], [-6.44, 6.47, 12.87], [0.56, 3.6, 14.51], [-7.01, 6.46, 14.51], [2.34, 3.59, 14.52], [-8.75, 6.44, 14.54], [2.93, 5.04, 15.33], [0.0, 2.15, 15.34], [0.0, 5.02, 15.35], [-6.44, 7.87, 15.35], [-7.01, 7.89, 17.0], [0.56, 5.0, 16.99], [2.34, 5.02, 17.01], [0.59, 2.17, 17.02], [-6.42, 9.31, 17.81], [0.0, 0.72, 17.83], [0.0, 3.59, 17.84], [-6.44, 6.47, 17.84], [-7.0, 6.47, 19.49], [0.56, 3.61, 19.48], [2.33, 3.57, 19.51], [-8.75, 6.45, 19.5], [2.93, 5.03, 20.29], [-0.0, 2.15, 20.31], [-0.02, 5.03, 20.29], [-6.46, 7.86, 20.37], [-7.01, 7.82, 22.07], [0.57, 5.03, 21.92], [2.34, 5.03, 21.93], [0.59, 2.17, 21.98], [-6.4, 9.3, 22.84], [-0.07, 0.73, 22.77], [-0.01, 3.61, 22.69], [-6.46, 6.37, 22.85], [-4.04, 5.06, 7.1], [-2.45, 2.17, 7.34], [-2.5, 5.04, 7.33], [0.6, 7.92, 7.13], [-1.71, 3.61, 7.77], [0.02, 6.42, 7.75], [-4.62, 3.68, 7.81], [2.93, 6.47, 7.9], [2.33, 6.45, 9.58], [-4.11, 3.6, 9.53], [-2.37, 3.6, 9.64], [0.61, 6.45, 9.62], [-1.73, 5.03, 10.35], [0.01, 7.9, 10.36], [-4.65, 5.02, 10.38], [-1.77, 2.14, 10.38], [-2.33, 2.15, 12.03], [-4.11, 5.0, 12.03], [-2.33, 5.02, 12.04], [0.59, 7.91, 12.05], [-1.75, 3.57, 12.84], [0.0, 6.46, 12.86], [-4.67, 3.59, 12.87], [2.9, 6.47, 12.87], [-4.11, 3.6, 14.51], [2.34, 6.46, 14.51], [-2.33, 3.59, 14.52], [0.59, 6.44, 14.54], [-1.75, 5.04, 15.33], [0.0, 7.89, 15.34], [-4.67, 5.02, 15.35], [-1.77, 2.13, 15.35], [-2.33, 2.15, 17.0], [-4.11, 5.0, 16.99], [-2.33, 5.02, 17.01], [0.59, 7.91, 17.02], [-1.75, 3.57, 17.81], [0.0, 6.46, 17.83], [-4.67, 3.59, 17.84], [2.9, 6.47, 17.84], [2.34, 6.46, 19.48], [-4.11, 3.6, 19.48], [-2.34, 3.58, 19.52], [0.59, 6.45, 19.49], [-1.76, 5.04, 20.31], [-0.0, 7.89, 20.3], [-4.66, 5.03, 20.31], [-1.77, 2.11, 20.35], [-2.32, 2.1, 22.02], [-4.12, 5.02, 21.96], [-2.35, 5.05, 22.11], [0.59, 7.91, 21.99], [-1.71, 3.53, 22.78], [-0.07, 6.5, 22.74], [-4.7, 3.6, 22.74], [2.87, 6.4, 22.88], [2.88, 3.72, 36.12], [-1.76, 3.63, 35.91], [2.85, 6.67, 35.91], [2.03, 5.1, 35.26], [-3.02, 2.3, 35.04], [-0.94, 5.21, 35.26], [-0.56, 2.27, 35.04], [0.53, 3.82, 34.47], [0.56, 6.48, 34.48], [0.54, 0.85, 34.25], [-1.79, 2.29, 33.54], [2.86, 5.08, 33.49], [-1.77, 5.23, 33.49], [-2.86, 3.76, 32.61], [1.56, 3.72, 32.69], [-0.73, 0.81, 32.61], [-0.46, 6.58, 32.69], [0.57, 8.05, 31.83], [0.51, 2.26, 31.84], [0.54, 5.15, 31.7], [2.88, 3.72, 31.1], [-1.8, 3.65, 30.92], [2.89, 6.66, 30.93], [1.86, 5.16, 30.11], [-3.11, 2.28, 30.12], [-0.78, 5.15, 30.11], [-0.47, 2.29, 30.12], [0.56, 3.8, 29.31], [0.55, 6.51, 29.32], [0.56, 0.85, 29.18], [-1.78, 2.28, 28.54], [2.88, 5.06, 28.4], [-1.79, 5.25, 28.38], [-2.78, 3.7, 27.59], [1.56, 3.81, 27.56], [-0.76, 0.84, 27.58], [-0.44, 6.55, 27.56], [0.59, 8.09, 26.79], [0.56, 2.22, 26.84], [0.53, 5.11, 26.57], [2.85, 3.86, 25.94], [-1.79, 3.68, 25.81], [2.89, 6.55, 25.86], [2.12, 5.24, 24.57], [-3.07, 2.19, 25.11], [-0.82, 5.26, 25.13], [-0.42, 2.18, 25.19], [0.51, 3.8, 24.27], [0.53, 6.44, 24.29], [-4.15, 3.71, 24.29], [-1.79, 6.59, 36.12], [-6.43, 6.5, 35.91], [-1.82, 9.54, 35.91], [-2.64, 7.97, 35.26], [-7.69, 5.17, 35.04], [-5.61, 8.08, 35.26], [-5.23, 5.14, 35.04], [-4.14, 6.69, 34.47], [-4.11, 9.35, 34.48], [-4.13, 3.72, 34.25], [-6.46, 5.15, 33.54], [-1.81, 7.95, 33.49], [-6.44, 8.1, 33.49], [-7.53, 6.63, 32.61], [-3.12, 6.58, 32.69], [-5.4, 3.68, 32.61], [-5.13, 9.45, 32.69], [-4.1, 10.92, 31.83], [-4.16, 5.13, 31.84], [-4.13, 8.02, 31.7], [-1.79, 6.59, 31.1], [-6.48, 6.52, 30.92], [-1.78, 9.53, 30.93], [-2.81, 8.03, 30.11], [-7.78, 5.15, 30.12], [-5.45, 8.02, 30.11], [-5.15, 5.16, 30.12], [-4.12, 6.67, 29.33], [-4.14, 9.38, 29.32], [-4.13, 3.71, 29.17], [-6.46, 5.14, 28.54], [-1.77, 7.95, 28.41], [-6.45, 8.1, 28.33], [-7.49, 6.53, 27.56], [-3.11, 6.68, 27.62], [-5.47, 3.71, 27.55], [-5.12, 9.47, 27.5], [-4.09, 10.96, 26.84], [-4.13, 5.1, 26.92], [-4.02, 8.03, 26.53], [-1.78, 6.69, 26.05], [-6.45, 6.54, 25.8], [-1.77, 9.58, 25.72], [-2.64, 7.92, 24.83], [-7.41, 5.27, 24.49], [-5.46, 8.14, 25.21], [-4.97, 5.21, 25.22], [-4.18, 6.7, 24.3], [-4.1, 9.4, 24.25], [0.51, 0.84, 24.29]], "largest_force_eV_per_A": 0.077}, "notes_on_the_results": {"warnings": ["Alone, the slab of BeSiN₂ has states deep in its gap, as a face that isn't fully reconstructed does. Its bare levels, the dipole and the work may therefore be far from a real surface's, and so may the line-up where the crystals hardly bond."]}, "run_times": ["structure search with the learned potential PET-MAD and D3 (268 atoms): 1,050 s on 16 vCPUs (AMD EPYC).", "r²SCAN+rVV10 potentials and edges of a bulk crystal in our DFT code (16 atoms): 6 s on 16 vCPUs (AMD EPYC).", "HSE06 band edges of a bulk crystal in our DFT code (16 atoms): 7 s on 16 vCPUs (AMD EPYC).", "r²SCAN+rVV10 relaxation of a slab in our DFT code, 4 runs (100 to 268 atoms): 98 to 2,360 s each on 16 vCPUs (Intel Xeon).", "r²SCAN+rVV10 single point of a slab in our DFT code, 3 runs (100 to 268 atoms): 138 to 567 s each on 16 vCPUs (Intel Xeon)."]}